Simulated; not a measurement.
{"formula": "Ac(BH4)3", "space_group": "Fm-3c", "property": "effective masses", "method": {"name": "r²SCAN without spin–orbit coupling or phonons, as the bare bands' conductivity masses, averaged over each edge's carriers at 300 K", "program": "The DFT code and BoltzTraP2 26.3.1", "known_error": "In our tests against HSE06 with spin–orbit coupling, r²SCAN's mean masses were 8% off for the electrons of 12 semiconductors and 13% off for the holes of nine, which were mostly too light."}, "notes": ["The distance to the next band is the least at one k-point, among the states within 0.1 eV of the edge.", "Spin–orbit coupling on its heavy atoms can change the masses markedly.", "Spin–orbit coupling splits a degenerate valence top, and in our tests on nine cubic crystals made the holes' density-of-states mass 1.8 times lighter.", "The remaining notes are on the crystal's structure and ground state.", "The gap in r²SCAN is typically 20 to 30% too narrow, by our tests.", "With spin–orbit coupling a gap in r²SCAN is usually too narrow, so it needn't be nearer the real one than the gap without."], "values": {"electron_mass_mₑ": 0.78, "electron_density_of_states_mass_mₑ": 3.3, "effective_density_of_conduction_states_at_300_K_per_cm3": 1.5e+20, "conduction_bottom_at": "Γ", "distance_to_the_next_conduction_band_eV": 0.0, "hole_mass_mₑ": 1.3, "hole_density_of_states_mass_mₑ": 6.0, "effective_density_of_valence_states_at_300_K_per_cm3": 3.7e+20, "valence_top_at": "Γ", "distance_to_the_next_valence_band_eV": 0.0}, "structure": {"cell": {"a": 12.069}, "sites": [["Ac", "8b", 0, 0, 0], ["B", "24c", 0.25, 0, 0], ["H", "96i", 0, 0.0846, 0.1941]], "relaxed_in": "r²SCAN", "starting_structure": "a guess, made by putting other elements into another crystal's structure, and relaxing or resizing it with learned potentials"}, "ground_state": {"method": "r²SCAN", "program": "dft", "energy_above_hull_meV_per_atom": 0, "magnetic_order": "none"}, "notes_on_the_results": {"notes": ["Three bands meet at the conduction bottom, to within 5 meV.", "Three bands meet at the valence top, to within 5 meV."]}, "run_times": {"this_property": ["r²SCAN single point with band energies, 2 runs (32 atoms, 3×3×3 k-mesh): 8 s (bands at 1 k-point) and 15 s (bands at 10 k-points) on 4 vCPUs (Intel Xeon).", "r²SCAN single point with band energies, 5 runs (32 atoms, 3×3×3 k-mesh): from 12 s (bands at 65 k-points) to 66 s (bands at 320 k-points) on 16 vCPUs (Intel Xeon), summing to 3.5 min.", "BoltzTraP2, band interpolation and Boltzmann transport (32 atoms, 9 bands, 506 irreducible k-points): 7 s on 4 vCPUs (AMD EPYC).", "Together these used 57 vCPU-minutes."]}}